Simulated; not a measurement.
{"formula": "BaGe2O2N2", "space_group": "Pbcn", "property": "Bader charges", "method": {"name": "r²SCAN, with Bader's analysis of the density", "program": "our DFT code", "known_error": "In our tests on over 100 crystals, our DFT code's and VASP's mean charges of an element differed by 0.01 e in the median, and by about 0.3 e at most, in perchlorates, where our DFT code's match a calculation with all the electrons."}, "notes": ["A Bader charge is not an oxidation state: in a salt it's usually smaller, and in an alloy it also counts how the atoms share the space.", "Our own script averages the atoms' charges, and gives any maximum of the density on a bond between two like atoms of a non-metal or metalloid to those atoms.", "The remaining notes are on the crystal's structure and ground state.", "The gap in r²SCAN is typically 20 to 30% too narrow, by our tests."], "structure": {"cell": {"a": 14.937, "b": 5.467, "c": 5.028}, "sites": [["Ba", "4c", 0, 0.2385, 0.25], ["Ge", "8d", 0.1966, 0.3307, 0.691], ["O", "8d", 0.0873, 0.2419, 0.7561], ["N", "8d", 0.2115, 0.3572, 0.3266]], "relaxed_in": "r²SCAN", "starting_structure": "a guess, made by putting other elements into another crystal's structure, and relaxing or resizing it with learned potentials"}, "values": {"mean_charges_e": {"Ba": 1.62, "Ge": 2.22, "O": -1.36, "N": -1.67}, "mean_basin_volumes_Å3": {"Ba": 24.1, "Ge": 8.4, "O": 16.1, "N": 14.8}}, "ground_state": {"method": "r²SCAN", "program": "our DFT code", "energy_above_hull_meV_per_atom": 1, "magnetic_order": "none"}, "run_times": {"this_property": ["Our DFT code, r²SCAN single point with Bader charges (28 atoms, 100 k-points): 14 s on 16 vCPUs (AMD EPYC)."]}}